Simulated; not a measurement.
{"material": "Im-3m Ta(110) on P-3m1 GeSb₄Te₇(0001)", "family": "metals on semiconductors and insulators", "design": {"substrate": "GeSb4Te7", "film": "Ta", "fit": 1}, "method": "Our DFT code. r²SCAN+rVV10 with PAW at 480 eV and a dipole correction, on two stoichiometric slabs that meet at one interface, in vacuum. A metal's slab is about 12 Å thick, and another's about 18 to 22 Å, or less in the densest crystals. The learned potential PET-MAD, with D3, thins the strained film, relaxes each slab's far face, and searches the placings of a few stored endings. It moves a magnetic metal, and some other magnets, only as a whole, and those thin as a usual metal does. For up to three pairs of endings, DFT then relaxes up to 6 Å on each side of the interface, with the rest of the film rigid, and the same atoms of each slab alone. The values are those of the pair with the highest work of separation less the cost of its two cuts, which is the potential's less what the bare slabs gain in DFT. Band edges are the unstrained bulk crystals' in HSE06, plus spin–orbit shifts from r²SCAN in VASP where an element is as heavy as Cu (in a magnet, only with Se, Br, Te or I). They are lined up by the atoms' potentials in each slab's middle, and followed to the interface along any field there. Where a metal's carriers enter r²SCAN's own bands, they are read just behind the relaxed atoms. The crystals were relaxed once beforehand in VASP's r²SCAN+rVV10, and PET-MAD ranked their faces.", "check_against_measurements": {"summary": "The barriers were compared with published measurements on 249 pairs, whatever face was measured and with a pair's two barriers related by its measured gap, and were 0.45 eV off for electrons and 0.53 for holes (root mean square), with the largest misses on wide gaps. Their differences between two substrates under one metal beat predicting none, though for electrons only narrowly without the gaps of over 5 eV, but those between two metals on one substrate didn't: they were 0.44 eV off against 0.38, though 70% of those measured at 0.2 eV or more had the right sign. The works were compared with those of 62 pairs, mostly from liquid drops on ceramics or glass and then raised by 28% (the median by which the solid metals' calculated surface energies exceed their liquids' measured surface tensions), and were 0.76 J/m² too high on average, most of all on nitrides, SiC and diamond, and their differences were worse than predicting none (1.04 against 0.54 J/m²). The dipole is unchecked. Where two metals' barriers were calculated to differ by 0.65 eV or more, the measured difference was typically a third of that, so a ranking of metals is the calculation's, and may not hold in real contacts. The 25 electron barriers that were calculated at 0.6 eV or less, with 1.5 eV or more for holes, were 0.5 eV too low on average. About a fifth of the library was added after this comparison: most of its magnets, ordered alloys and semimetals, every crystal of over 24 atoms, and those with Pr, Nd or a noble gas. Eleven electron barriers with those metals, seven of them Cr's, were then 0.77 eV off, or 0.43 without Cr on BN, which was 2.2 eV too low. Three more were stopped unfinished.", "properties": {"electron barrier": {"bar": "missed, with an error in a change of substrate of 0.63 eV, against a bar of 0.40 and 1.31 for predicting no change", "least_change_taken_as_resolved": "0.65 eV"}, "hole barrier": {"bar": "missed, with an error in a change of substrate of 0.80 eV, against a bar of 0.40 and 1.71 for predicting no change", "least_change_taken_as_resolved": "0.8 eV"}}, "failed": {"a barrier's change between two metals on one substrate": "an error of 0.44 eV, against a bar of 0.40 and 0.38 for predicting no change", "work of separation": "an error in a change of 1.04 J/m², against a bar of 0.45 and 0.54 for predicting no change"}}, "known_limit": "Against measurements of liquid metals on crystals with a gap, this method's works of separation did worse than predicting no change. They are those of ideal, clean faces, and can be many times the measured ones, above all on diamond, SiC and nitrides.", "no_result": "The band edges of bulk GeSb₄Te₇ couldn't be calculated, so no DFT was run on the interface. The electrons did not reach self-consistency.", "run_times": ["structure search with the learned potential PET-MAD and D3 (88 atoms): 172 s on 16 vCPUs (AMD EPYC).", "r²SCAN+rVV10 potentials and edges of a bulk crystal in our DFT code (12 atoms): 17 s on 16 vCPUs (AMD EPYC).", "HSE06 band edges of a bulk crystal in our DFT code (12 atoms): 36 s on 16 vCPUs (AMD EPYC).", "a step, with no result: 393 s on 16 vCPUs (AMD EPYC)."]}